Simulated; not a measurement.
{"series": "On the (111) face of a bixbyite oxide, GeCl₄ converts the oxide: a metal atom leaves with Cl ligands, and the rest of the reagent stays", "what_changes": "the compound", "about": "These values are gathered from the members' own records, and the series may have further members that aren't given here. A pair of members is compared in the methods that have both. The methods disagree on it if two put it in opposite orders, each by more than any stated margin, and it's otherwise too close to tell if one is within that margin. Signs are counted likewise. A percentage is null where the mean size is within the margin. Agreement between methods doesn't show that they're right.", "quantities": [{"quantity": "the energy of the conversion, in eV", "methods_and_checks": ["A model of a step in thermal atomic layer etching. Materials and reagents are varied systematically, so this pair needn't be a known or workable etch. Each value is the energy of its equation's right side less the left, so a large positive one is a very unfavourable step. What isn't in square brackets is a gas. Each gas is the one written molecule, though some would condense or form dimers, as those of Al and Ga do strongly. A conversion counts from the free reagent and the bare surface, so it includes the binding of all that stays. The merely adsorbed reagent may lie far lower, so a negative value doesn't show that the oxide is etched. Plane-wave PAW DFT, with no zero-point terms. Learned potentials proposed the structures, r²SCAN+rVV10 converged them, and any other method is a single point on those. RPBE has no dispersion term, so can put a state that dispersion binds, as it does a large adsorbed molecule, far too high. This sort of step hasn't been checked against measurements on surfaces. With two or more ligands on the atom, one search alone can miss a far lower form. "], "members": [{"member": "In₂O₃", "note": "[surface] + GeCl₄ → [converted surface, 1 Cl] + InCl₃.", "r²SCAN+rVV10": -0.83, "HSE06-D3(BJ)": -0.87, "rev-vdW-DF2": -0.82, "RPBE": -0.74, "ωB97M-V": -0.97}, {"member": "Y₂O₃", "note": "[surface] + GeCl₄ → [converted surface, 1 Cl] + YCl₃.", "r²SCAN+rVV10": -0.68, "HSE06-D3(BJ)": -0.58, "rev-vdW-DF2": -0.39, "RPBE": -0.5, "ωB97M-V": -0.79}], "agreement": {"margin": 0.03, "all methods but RPBE": {"on_each_member's_sign": {"agree": 2, "disagree": 0}, "on_each_pair's_order": {"agree": 1, "disagree": 0}}, "all methods": {"on_each_member's_sign": {"agree": 2, "disagree": 0}, "on_each_pair's_order": {"agree": 1, "disagree": 0}}, "HSE06-D3(BJ) against r²SCAN+rVV10": {"on_each_member's_sign": {"agree": 2, "disagree": 0}, "on_each_pair's_order": {"agree": 1, "disagree": 0}, "mean_difference": 0.03, "mean_absolute_difference_as_percent_of_the_mean_size": 9.3, "mean_absolute_difference_in_changes_between_members_as_percent_of_their_mean_size": 93.3}, "rev-vdW-DF2 against r²SCAN+rVV10": {"on_each_member's_sign": {"agree": 2, "disagree": 0}, "on_each_pair's_order": {"agree": 1, "disagree": 0}, "mean_difference": 0.15, "mean_absolute_difference_as_percent_of_the_mean_size": 19.9, "mean_absolute_difference_in_changes_between_members_as_percent_of_their_mean_size": 186.7}, "ωB97M-V against r²SCAN+rVV10": {"on_each_member's_sign": {"agree": 2, "disagree": 0}, "on_each_pair's_order": {"agree": 1, "disagree": 0}, "mean_difference": -0.125, "mean_absolute_difference_as_percent_of_the_mean_size": 16.6, "mean_absolute_difference_in_changes_between_members_as_percent_of_their_mean_size": 20.0}, "RPBE against r²SCAN+rVV10": {"on_each_member's_sign": {"agree": 2, "disagree": 0}, "on_each_pair's_order": {"agree": 1, "disagree": 0}, "mean_difference": 0.135, "mean_absolute_difference_as_percent_of_the_mean_size": 17.9, "mean_absolute_difference_in_changes_between_members_as_percent_of_their_mean_size": 60.0}}}]}